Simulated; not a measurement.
{"reaction": "Pt(CH2CHCH2)2 + HBr → PtH(CH2CHCH2)2Br", "what": "Oxidative addition in the gas: the metal inserts into the Br–H bond of HBr.", "abbreviations": {"CH2CHCH2": "allyl"}, "about": "One reaction of two uncharged molecules in the gas. The first is a precursor for atomic layer or chemical vapour deposition, a fragment of one or the product of its earlier exchanges, and the other a co-reactant, etchant, by-product or radical that it may meet. Such reactions run where doses overlap, and are only analogues of those on a surface. The reaction was listed by rule, so the same pair may react faster in another way, and its molecules may never have been made. Each is taken as a monomer, though some, such as BH3 and many of Al's, dimerise. Formulas show which atoms are joined, and no multiple bonds.", "method": {"program": "PySCF 2.15.1, in Gaussian basis sets with density fitting. Elements beyond Kr have scalar-relativistic core potentials, and lighter ones no relativity.", "search": "The learned potential OrbMol-v2 searched each molecule's shapes, conformers and spins. It sought the path from random guesses with the bonds half made, and by drawing the free molecules together, and followed each saddle down on both sides. Isomers of one complex are taken to interconvert freely.", "structures": "The lowest few forms of each molecule and the lowest path's saddles were relaxed in ωB97X-D3(BJ), in def2-TZVP with def2-SVP on C and H. So were that path's intermediates, and the reactants' complex and the deepest one where the potential binds them by over 34 kJ/mol, in one whole spin. That functional also gave the harmonic vibrations (by finite differences), the dipoles, the Mayer bond orders and the Hirshfeld charges, whose free atoms are spherical, spin-restricted Hartree–Fock ones.", "energies": "Single points on those structures in def2-TZVPD, with no counterpoise correction. ωB97M-V is the main method, and each molecule has the spin that is lowest in it. Open shells are unrestricted, and so is a singlet saddle, pair's complex or molecule with a partly filled d shell, where ωB97X-D3(BJ) finds that lower. Those states were tested for stability only in that functional, from which the others start. The d⁰ molecules of Cr, Ru and Os were tested too, unless a doubt says otherwise, but are taken as open shells only where all four functionals prefer that by 8 kJ/mol or more, since exact exchange favours it. Other singlet molecules are restricted and untested. r²SCAN has no exact exchange, and usually puts barriers too low. Spin–orbit coupling is left out, but for the levels of free O, OH and halogen atoms, which are from separate first-order PBE0 runs in our DFT code.", "CCSD(T)": "On restricted Hartree–Fock orbitals with a frozen core, in def2-TZVPP, plus MP2's change on going to def2-QZVPP. It isn't extrapolated to a complete basis. Transition metals' outer s and p shells, and the d shells of Ga to Br and In to I, are correlated in these valence bases with no counterpoise correction, which overbinds their saddles and complexes (by up to 26 kJ/mol, or 39%, in a few tests in MP2).", "thermal_terms": "Ideal gases at 1 bar, of rigid rotors with unscaled harmonic vibrations, each in one conformer. The entropy of modes under about 100 cm⁻¹ is damped by Grimme's formula. All the methods share these terms.", "rates": "Transition-state theory from the free reactants over each saddle, with Eckart's tunnelling. That is in series with their meeting, as hard spheres 5 Å across, and with the products' parting, by detailed balance with such a meeting (or for a single product, with its falling apart at kT/h). They're forward rates, in the limit of high pressure, with any complex in a steady state. An error of 10 kJ/mol changes one eightfold at 300 °C. The shared entropies' error can be tenfold too, and isn't in the spread."}, "known_errors": ["Against measurements on small molecules, ωB97M-V missed three of our five marks. Its reaction enthalpies are off by 7 kJ/mol on average (8%) in 27 cases with no transition metal, which passed, and by 20 (24%) in 14 with one, which missed. Its 16 rates of abstraction are off threefold on average, which passed. Its 12 other rates are off twentyfold, and their changes between like cases by 106%, which missed. The worst are its only two of transition metals: Ti(NMe2)4 with NH3 is ten million times too slow, for no known reason, and Fe(CO)4 with H2, which changes spin, 20,000 times too fast. Its 20 activation energies are off by 7 kJ/mol (42%), which missed. In that order CCSD(T), which lacks that Ti case, is off by 6%, 16%, elevenfold, eightfold and 21%. Four more cases have no calculated rate. Nearly all the rates are of silanes and germanes, and none is of Mo, W, Ru, Rh or Ir, nor of an exchange between centres, a silylation, an addition to an oxo or a transfer of O.", "In 47 random cases with a rate, most of them small, a separate search from other random starts gave one over ten times higher in 1 (2%), by 300,000 times, and over ten times lower in 2.", "DFT refines only the potential's lowest saddle for a stage, unless that fails. "], "molecules": {"Pt(CH2CHCH2)2": {"spin": "singlet", "charges_e": ["Pt +0.27"], "dipole_D": 0.32, "symmetry_number": 2}, "HBr": {"spin": "singlet", "reacting_bonds": ["Br–H 1.42 Å, order 0.99"], "charges_e": ["Br -0.10"], "dipole_D": 0.95, "symmetry_number": 1}, "PtH(CH2CHCH2)2Br": {"spin": "singlet", "reacting_bonds": ["Pt–Br 2.57 Å, order 0.60", "Pt–H 1.55 Å, order 0.84"], "charges_e": ["Pt +0.45"], "dipole_D": 5.04, "symmetry_number": 1}}, "the_parted_bond_in_the_product": "Br–H 4.12 Å, order 0.11", "reaction_enthalpy_at_298_K_kJ_mol": {"ωB97M-V": -4.9, "PW6B95-D3(BJ)": -5.1, "PBE0-D3(BJ)": -13.2, "r²SCAN-D4": -22.1, "CCSD(T)": -15.7, "range": "17.2 kJ/mol, 141% of their mean size", "signs": "agree"}, "of_which_zero_point_kJ_mol": 15.4, "reaction_entropy_at_298_K_J_mol_K": -145.3, "ωB97M-V_reaction_free_energy_at_1_bar_kJ_mol": {"100 °C": 49.7, "200 °C": 64.7, "300 °C": 79.8, "400 °C": 94.9}, "paths": [{"whole_spin": "singlet", "tries": 184, "path": "The lowest found. A lower one may exist.", "stages": [{"saddle_between": "the reactants' complex and the product, by descents on the potential, whose saddle is like this one", "imaginary_mode_cm-1": "502i", "enthalpy_over_the_free_reactants_at_298_K_kJ_mol": {"ωB97M-V": 56.7, "PW6B95-D3(BJ)": 55.0, "PBE0-D3(BJ)": 43.5, "r²SCAN-D4": 31.5, "CCSD(T)": 49.5, "range": "25.2 kJ/mol, 53% of their mean size", "signs": "agree"}, "of_which_zero_point_kJ_mol": 3.8, "entropy_at_298_K_J_mol_K": -134.2, "parting": ["Br–H 1.93 Å, order 0.32"], "forming": ["Pt–Br 2.71 Å, order 0.44", "Pt–H 1.60 Å, order 0.57"], "charge_on_the_first_reactants_atoms_e": 0.31, "structure_Å": "Pt 0.00 0.00 0.00; C 1.25 1.80 -0.48; H 2.08 1.64 0.22; H 0.80 2.79 -0.50; C 1.12 0.95 -1.60; H 0.50 1.26 -2.46; C 1.51 -0.42 -1.46; H 1.29 -1.11 -2.28; H 2.43 -0.64 -0.90; C -1.73 0.98 0.94; H -1.61 1.41 1.93; H -2.12 1.65 0.16; C -1.93 -0.42 0.82; H -1.88 -1.05 1.71; C -1.86 -1.01 -0.48; H -2.28 -0.47 -1.34; H -1.88 -2.10 -0.56; Br 1.44 -0.76 2.17; H 0.52 -1.40 0.59"}]}], "rates": {"°C": [100, 200, 300, 400], "log10_rate_constant_cm3_per_molecule_and_s": {"ωB97M-V": [-21.4, -19.6, -18.4, -17.6], "PW6B95-D3(BJ)": [-21.1, -19.4, -18.2, -17.4], "PBE0-D3(BJ)": [-19.5, -18.1, -17.2, -16.5], "r²SCAN-D4": [-17.8, -16.8, -16.1, -15.6], "CCSD(T)": [-20.3, -18.8, -17.7, -17.0], "range": [3.6, 2.8, 2.3, 2.0]}, "ωB97M-V_log10_chance_per_collision": [-11.8, -10.1, -8.9, -8.1], "ωB97M-V_limited_at_300_°C_by": "a saddle", "ωB97M-V_tunnelling_factor_at_the_highest_saddle": [1.2, 1.1, 1.1, 1.1]}, "doubts": ["A single product has to lose its energy in collisions, so at a reactor's low pressure the rate can be far lower, or the product may fall apart in another way.", "Some of these results are doubtful; see the notes after them."], "notes_on_the_results": {"doubts": ["The product's values are for its lowest isomer, whose new ligands are 179° apart. The path may end in a higher isomer that has them side by side, and no way between the two was sought."]}, "run_times": ["search over shapes, conformers and spins, with the learned potential OrbMol-v2, 3 runs (2 to 19 atoms): 14 to 163 s each on 4 vCPUs (AMD EPYC).", "ωB97X-D3(BJ) relaxations and vibrations, and single points in four functionals, in PySCF, 2 runs (17 to 19 atoms): 759 to 2,612 s each on 8 vCPUs (AMD EPYC).", "ωB97X-D3(BJ) relaxations and vibrations, and single points in four functionals, in PySCF (2 atoms): 10 s on 4 vCPUs (AMD EPYC).", "search for a reaction's path, with the learned potential OrbMol-v2, 2 runs (19 atoms): 362 to 772 s each on 16 vCPUs (AMD EPYC, Intel Xeon).", "ωB97X-D3(BJ) saddle search and vibrations, and single points in four functionals, in PySCF (19 atoms): 973 s on 8 vCPUs (AMD EPYC).", "CCSD(T) in a triple-zeta basis, and MP2 in that and a quadruple-zeta one, in PySCF, 3 runs (17 to 19 atoms): 2,247 to 10,548 s each on 32 vCPUs (AMD EPYC, Intel Xeon).", "CCSD(T) in a triple-zeta basis, and MP2 in that and a quadruple-zeta one, in PySCF (2 atoms): 6 s on 4 vCPUs (AMD EPYC)."]}